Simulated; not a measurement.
{"series": "Ordered monolayers: R = butyl; bare Rh(111); 3.22 molecules per nm²", "what_changes": "the head", "about": "These values are gathered from the members' own records, and the series may have further members that aren't given here. A pair of members is compared in the methods that have both. The methods disagree on it if two put it in opposite orders, each by more than any stated margin, and it's otherwise too close to tell if one is within that margin. Signs are counted likewise. A percentage is null where the mean size is within the margin. Agreement between methods doesn't show that they're right.", "quantities": [{"quantity": "the energy of the equation, per molecule, in eV", "methods_and_checks": ["Plane-wave PAW DFT in VASP 6.6.1, at 0 K with no vibrations. rev-vdW-DF2 relaxed the structures, and r²SCAN+rVV10, optB88-vdW and BEEF-vdW are single points on those. These calculations missed our marks against measured monolayers, as their changes of work function are off by 69 to 87%, mostly too negative, and their energies are unchecked. A second, harder search of 55 random layers found a packing over 0.1 eV lower for 3 of them, by up to 0.3 eV (16%). It moved their changes of work function, which depend strongly on the packing, by about 0.14 eV (12%) on average, and by up to 1.6 eV."], "members": [{"member": "R–PO(OH)₂ → RPO₃* + H₂", "rev-vdW-DF2": -1.13, "r²SCAN+rVV10": -1.37, "optB88-vdW": -1.37, "BEEF-vdW": -0.59}, {"member": "R–PO(OH)₂ → RPO₃H* + ½ H₂", "rev-vdW-DF2": -1.77, "r²SCAN+rVV10": -2.05, "optB88-vdW": -2.0, "BEEF-vdW": -1.26}, {"member": "R–SO₃H → RSO₃* + ½ H₂", "rev-vdW-DF2": -1.4, "r²SCAN+rVV10": -1.76, "optB88-vdW": -1.62, "BEEF-vdW": -0.92}], "agreement": {"margin": 0.1, "all methods": {"on_each_member's_sign": {"agree": 3, "disagree": 0}, "on_each_pair's_order": {"agree": 3, "disagree": 0}}, "r²SCAN+rVV10 against rev-vdW-DF2": {"on_each_member's_sign": {"agree": 3, "disagree": 0}, "on_each_pair's_order": {"agree": 3, "disagree": 0}, "mean_difference": -0.293, "mean_absolute_difference_as_percent_of_the_mean_size": 20.5, "mean_absolute_difference_in_changes_between_members_as_percent_of_their_mean_size": 18.7}, "optB88-vdW against rev-vdW-DF2": {"on_each_member's_sign": {"agree": 3, "disagree": 0}, "on_each_pair's_order": {"agree": 3, "disagree": 0}, "mean_difference": -0.23, "mean_absolute_difference_as_percent_of_the_mean_size": 16.0, "mean_absolute_difference_in_changes_between_members_as_percent_of_their_mean_size": 3.1}, "BEEF-vdW against rev-vdW-DF2": {"on_each_member's_sign": {"agree": 3, "disagree": 0}, "on_each_pair's_order": {"agree": 3, "disagree": 0}, "mean_difference": 0.51, "mean_absolute_difference_as_percent_of_the_mean_size": 35.6, "mean_absolute_difference_in_changes_between_members_as_percent_of_their_mean_size": 9.4}}}, {"quantity": "the change of work function, in eV", "methods_and_checks": ["Plane-wave PAW DFT in VASP 6.6.1, at 0 K with no vibrations. rev-vdW-DF2 relaxed the structures, and r²SCAN+rVV10, optB88-vdW and BEEF-vdW are single points on those. These calculations missed our marks against measured monolayers, as their changes of work function are off by 69 to 87%, mostly too negative, and their energies are unchecked. A second, harder search of 55 random layers found a packing over 0.1 eV lower for 3 of them, by up to 0.3 eV (16%). It moved their changes of work function, which depend strongly on the packing, by about 0.14 eV (12%) on average, and by up to 1.6 eV."], "members": [{"member": "R–PO(OH)₂ → RPO₃* + H₂", "rev-vdW-DF2": -0.75, "r²SCAN+rVV10": -0.57, "optB88-vdW": -0.67, "BEEF-vdW": -0.51}, {"member": "R–PO(OH)₂ → RPO₃H* + ½ H₂", "rev-vdW-DF2": -1.37, "r²SCAN+rVV10": -1.3, "optB88-vdW": -1.31, "BEEF-vdW": -1.18}, {"member": "R–SO₃H → RSO₃* + ½ H₂", "rev-vdW-DF2": -2.16, "r²SCAN+rVV10": -2.11, "optB88-vdW": -2.13, "BEEF-vdW": -1.96}], "agreement": {"margin": 0.3, "all methods": {"on_each_member's_sign": {"agree": 3, "disagree": 0}, "on_each_pair's_order": {"agree": 3, "disagree": 0}}, "r²SCAN+rVV10 against rev-vdW-DF2": {"on_each_member's_sign": {"agree": 3, "disagree": 0}, "on_each_pair's_order": {"agree": 3, "disagree": 0}, "mean_difference": 0.1, "mean_absolute_difference_as_percent_of_the_mean_size": 7.0, "mean_absolute_difference_in_changes_between_members_as_percent_of_their_mean_size": 9.2}, "optB88-vdW against rev-vdW-DF2": {"on_each_member's_sign": {"agree": 3, "disagree": 0}, "on_each_pair's_order": {"agree": 3, "disagree": 0}, "mean_difference": 0.0567, "mean_absolute_difference_as_percent_of_the_mean_size": 4.0, "mean_absolute_difference_in_changes_between_members_as_percent_of_their_mean_size": 3.5}, "BEEF-vdW against rev-vdW-DF2": {"on_each_member's_sign": {"agree": 3, "disagree": 0}, "on_each_pair's_order": {"agree": 3, "disagree": 0}, "mean_difference": 0.21, "mean_absolute_difference_as_percent_of_the_mean_size": 14.7, "mean_absolute_difference_in_changes_between_members_as_percent_of_their_mean_size": 3.5}}}]}